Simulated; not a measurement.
{"formula": "FrTaB2O6", "space_group": "Pmn2_1", "property": "effective masses", "method": {"name": "r²SCAN without spin–orbit coupling or phonons, as the bare bands' conductivity masses, averaged over each edge's carriers at 300 K", "program": "The DFT code and BoltzTraP2 26.3.1", "known_error": "In our tests against HSE06 with spin–orbit coupling, r²SCAN's mean masses were 8% off for the electrons of 12 semiconductors and 13% off for the holes of nine, which were mostly too light."}, "notes": ["A carrier's mass is the harmonic mean over directions.", "The distance to the next band is the least at one k-point, among the states within 0.1 eV of the edge.", "Spin–orbit coupling on its heavy atoms can change the masses markedly.", "Coordinates of k are in the reciprocal axes of the conventional cell.", "The remaining notes are on the crystal's structure and ground state.", "Nearly all the compounds of Fr from which the hull is built are copies of like elements' compounds, so a missing competing phase is likelier than usual.", "In a wide-gap oxide of Ti, V, Nb, Ta, Mo or W, the gap in r²SCAN is typically 0 to 15% below the measured edge of absorption, by our tests."], "values": {"electron_mass_mₑ": 0.81, "electron_masses_by_direction_mₑ": {"along b": 0.54, "along c": 0.91, "along a": 1.3}, "electron_density_of_states_mass_mₑ": 0.82, "effective_density_of_conduction_states_at_300_K_per_cm3": 1.9e+19, "conduction_bottom_at": "Γ", "distance_to_the_next_conduction_band_eV": 0.27, "hole_mass_mₑ": 2.6, "hole_masses_by_direction_mₑ": {"along c": 1.8, "along a": 2.8, "along b": 4.7}, "hole_density_of_states_mass_mₑ": 4.9, "effective_density_of_valence_states_at_300_K_per_cm3": 2.7e+20, "valence_top_at": "zone-boundary point k = (0, 0.5, 0)", "distance_to_the_next_valence_band_eV": 0.0}, "structure": {"cell": {"a": 7.639, "b": 3.927, "c": 9.856}, "sites": [["Fr", "2a", 0, 0.0078, 0], ["Ta", "2a", 0, 0.4591, 0.3842], ["B", "4b", 0.162, 0.5028, 0.6736], ["O", "2a", 0, 0.5103, 0.7395], ["O", "2a", 0, 0.9822, 0.3807], ["O", "4b", 0.1737, 0.484, 0.5368], ["O", "4b", 0.1922, 0.4841, 0.2515]], "relaxed_in": "r²SCAN", "starting_structure": "a guess, made by putting other elements into another crystal's structure, with its cell estimated from like compounds, by learned potentials and a fit to DFT's volumes"}, "ground_state": {"method": "r²SCAN", "program": "dft", "energy_above_hull_meV_per_atom": 0, "magnetic_order": "none"}, "run_times": {"this_property": ["r²SCAN single point with band energies, 6 runs (20 atoms, 36 k-points): from 16 s (bands at 40 k-points) to 2.4 min (bands at 320 k-points) on 16 vCPUs (Intel Xeon), summing to 7.1 min.", "r²SCAN single point with band energies (20 atoms, 36 k-points, bands at 1 k-point): 35 s on 4 vCPUs (Intel Xeon).", "BoltzTraP2, band interpolation and Boltzmann transport (20 atoms, 6 bands, 631 irreducible k-points): 21 s on 4 vCPUs (AMD EPYC).", "Together these used 2.0 vCPU-hours."]}}